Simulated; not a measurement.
{"formula": "Co2Al3Si", "space_group": "Fd-3m", "property": "Bader charges", "method": {"name": "r²SCAN, with Bader's analysis of the density", "program": "our DFT code", "known_error": "In our tests on over 100 crystals, our DFT code's and VASP's mean charges of an element differed by 0.01 e in the median, and by about 0.3 e at most, in perchlorates, where our DFT code's match a calculation with all the electrons."}, "notes": ["A Bader charge is not an oxidation state: in a salt it's usually smaller, and in an alloy it also counts how the atoms share the space.", "Our own script averages the atoms' charges, and gives any maximum of the density on a bond between two like atoms of a non-metal or metalloid to those atoms.", "Electrons between the atoms, as in an electride, count as an atom's unless the density has a maximum there."], "structure": {"origin_choice": 2, "cell": {"a": 10.618}, "sites": [["Co", "32e", 0.2161, 0.2161, 0.2161], ["Al", "48f", 0.4249, 0.125, 0.125], ["Si", "16c", 0, 0, 0]], "relaxed_in": "r²SCAN", "starting_structure": "a guess, made by putting other elements into another crystal's structure, and relaxing or resizing it with learned potentials"}, "values": {"mean_charges_e": {"Co": -2.53, "Al": 1.82, "Si": -0.4}, "mean_basin_volumes_Å3": {"Co": 20.3, "Al": 6.9, "Si": 13.3}}, "ground_state": {"method": "r²SCAN", "program": "our DFT code", "energy_above_hull_meV_per_atom": 0, "magnetic_order": "none"}, "run_times": {"this_property": ["Our DFT code, r²SCAN single point with Bader charges (24 atoms, 7×7×7 k-mesh): 75 s on 4 vCPUs (AMD EPYC)."]}}